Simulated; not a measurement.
{"formula": "Ra3Gd2MoO9", "space_group": "P-3m1", "property": "Bader charges", "method": {"name": "r²SCAN, with Bader's analysis of the density", "program": "our DFT code", "known_error": "In our tests on over 100 crystals, our DFT code's and VASP's mean charges of an element differed by 0.01 e in the median, and by about 0.3 e at most, in perchlorates, where our DFT code's match a calculation with all the electrons."}, "notes": ["Sites are numbered by element in the order of the structure's list, and are given only where an element's atoms differ by 0.05 e or more.", "A Bader charge is not an oxidation state: in a salt it's usually smaller, and in an alloy it also counts how the atoms share the space.", "Our own script averages the atoms' charges, and gives any maximum of the density on a bond between two like atoms of a non-metal or metalloid to those atoms.", "The values leave out spin–orbit coupling.", "The remaining notes are on the crystal's structure and ground state.", "Nearly all the compounds of Ra from which the hull is built are copies of like elements' compounds, so a missing competing phase is likelier than usual.", "The gap in r²SCAN is typically 20 to 30% too narrow, by our tests.", "r²SCAN can choose the wrong magnetic order, or give one to a crystal that really has none."], "caution": "The crystal's structure or ground state is in some doubt; see the notes after the results.", "structure": {"cell": {"a": 6.145, "c": 7.506}, "sites": [["Ra", "1a", 0, 0, 0], ["Ra", "2d", "1/3", "2/3", 0.323], ["Gd", "2d", "1/3", "2/3", 0.8292], ["Mo", "1b", 0, 0, 0.5], ["O", "3e", 0.5, 0, 0], ["O", "6i", 0.1491, 0.8509, 0.647]], "relaxed_in": "r²SCAN", "starting_structure": "a guess, made by putting other elements into another crystal's structure, with its cell estimated from like compounds, by learned potentials and a fit to DFT's volumes"}, "values": {"mean_charges_e": {"Ra": 1.62, "Gd": 2.09, "Mo": 2.87, "O": -1.32}, "charges_of_unlike_sites_e": {"O1": -1.42, "O2": -1.28}, "mean_basin_volumes_Å3": {"Ra": 26.6, "Gd": 14.1, "Mo": 8.4, "O": 14.3}}, "ground_state": {"method": "r²SCAN", "program": "our DFT code", "energy_above_hull_meV_per_atom": 0, "magnetic_order": "ferromagnetic", "kind_of_order_is_decided_in_this_method": false}, "notes_on_the_results": {"notes": ["The remaining notes are on the crystal's structure and ground state.", "The magnetic order is undecided, since the lowest states are too close to rank with confidence.", "The gap depends on the order: in r²SCAN and on the same k-points, another state, with opposed spins and no net moment, has a gap that is 0.28 eV wider."]}, "run_times": {"this_property": ["Our DFT code, r²SCAN single point with Bader charges (15 atoms, 144 k-points, spin-polarised): 2.8 min on 4 vCPUs (Intel Xeon)."]}}